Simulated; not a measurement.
{"formula": "CrRh3Zn2", "space_group": "Cmmm", "property": "Bader charges", "method": {"name": "r²SCAN, with Bader's analysis of the density", "program": "our DFT code", "known_error": "In our tests on over 100 crystals, our DFT code's and VASP's mean charges of an element differed by 0.01 e in the median, and by about 0.3 e at most, in perchlorates, where our DFT code's match a calculation with all the electrons."}, "notes": ["A Bader charge is not an oxidation state: in a salt it's usually smaller, and in an alloy it also counts how the atoms share the space.", "Our own script averages the atoms' charges, and gives any maximum of the density on a bond between two like atoms of a non-metal or metalloid to those atoms.", "Electrons between the atoms, as in an electride, count as an atom's unless the density has a maximum there.", "The remaining notes are on the crystal's structure and ground state.", "r²SCAN can give a metal moments that are too large, or that the real one lacks, and can choose the wrong order."], "values": {"mean_charges_e": {"Cr": 1.02, "Rh": -0.62, "Zn": 0.42}, "mean_basin_volumes_Å3": {"Cr": 9.6, "Rh": 16.4, "Zn": 10.6}}, "structure": {"cell": {"a": 4.219, "b": 12.65, "c": 5.997}, "sites": [["Cr", "4i", 0, 0.1648, 0], ["Rh", "4k", 0, 0, 0.2494], ["Rh", "8n", 0, 0.3321, 0.2475], ["Zn", "2b", 0.5, 0, 0], ["Zn", "2c", 0.5, 0, 0.5], ["Zn", "4j", 0, 0.167, 0.5]], "relaxed_in": "r²SCAN", "starting_structure": "a guess, made by putting other elements into another crystal's structure, and relaxing or resizing it with learned potentials"}, "ground_state": {"method": "r²SCAN", "program": "our DFT code", "energy_above_hull_meV_per_atom": 0, "magnetic_order": "antiferromagnetic"}, "run_times": {"this_property": ["Our DFT code, r²SCAN single point with Bader charges (12 atoms, 540 k-points, spin-polarised): 63 s on 16 vCPUs (AMD EPYC)."]}}